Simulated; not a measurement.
{"material": "R-3 ZnGeO₃(0001) on F-43m BN(111)B", "family": "junctions of semiconductors and insulators", "design": {"substrate": "BN F-43m", "film": "ZnGeO3", "fit": 1}, "method": "One abrupt interface between two stoichiometric slabs in vacuum, at 0 K, with the film strained to the substrate. Indices are on the axes of each space group's standard setting. Each crystal was relaxed beforehand in r²SCAN+rVV10 in VASP. The learned potential PET-MAD ranked its faces and endings, and with D3 chose the arrangement, and but for magnetic metals and some other magnets set the film's thinning and inner displacements and each slab's far face, which DFT holds as they are. r²SCAN+rVV10 in our DFT code (PAW, 480 eV, dipole correction) relaxed up to 6 Å on each side of the interface, and the same atoms of each slab alone, for up to three pairs of endings. The values are those of the pair with the highest work of separation less the cost of its two cuts, which is the potential's less what the bare slabs gain in DFT. Band edges are those of the unstrained bulk crystals in HSE06, plus any spin–orbit shift from r²SCAN in VASP, lined up by the atoms' potentials in each slab's middle, and followed to the interface along any field there.", "check_against_measurements": {"summary": "The valence offsets were compared with published measurements on 103 pairs, whatever face was measured, and the conduction offsets on 40, many of them derived from measured gaps. They were 0.91 and 0.93 eV off (root mean square). Half of the valence offsets were within 0.38 eV, but 19 missed by over 1 eV, and the worst by 3.9 eV. Sorted afterwards, those with a face that is said to be made neutral by a partly filled plane, or with a warning of a field, did no better than predicting no change, and those with a gap of over 6 eV were about 1.2 eV off. The work and the dipole are unchecked. About a fifth of the library was added after this comparison: most of its magnets, ordered alloys and semimetals, every crystal of over 24 atoms, and those with Pr, Nd or a noble gas.", "properties": {"valence offset": {"bar": "missed, with a mean error in a change of 0.92 eV, against a bar of 0.35 and 1.76 for predicting no change", "least_change_taken_as_resolved": "0.95 eV"}, "conduction offset": {"bar": "missed, with a mean error in a change of 0.70 eV, against a bar of 0.35 and 1.42 for predicting no change", "least_change_taken_as_resolved": "0.95 eV"}}}, "known_limit": "Our DFT code often warns that a k-mesh, which is shifted off Γ, lacks the crystal's symmetry. For 107 bulk crystals with that warning, the HSE06 gaps were within 0.1 eV of VASP's. Its effect on the slabs is untested.", "warnings": ["Nothing tests how far the two crystals would react in time, or whether this interface could be grown. Other faces, endings or oxygen contents can give very different values."], "caution": "Some of these results are doubtful; see the notes after them.", "substrate": {"formula": "BN", "space_group": "F-43m", "lattice_lengths_A": [3.611, 3.611, 3.611], "face": "(111)B", "cells_in_the_ending": 4, "outer_planes_before_relaxing": "B, N₄ at 1.6 Å, B₄ at 2.1 Å", "on_the_relaxed_bare_face": "each element's outermost atom lies at a depth of 0.0 Å for B and 0.5 Å for N", "hse06_gap_eV": 5.79, "r2scan_rvv10_gap_without_spin_orbit_coupling_eV": 4.96, "spin_orbit_coupling_included": false, "bare_ionisation_energy_eV": 6.73, "bare_electron_affinity_eV": 0.94}, "film": {"formula": "ZnGeO3", "space_group": "R-3", "lattice_lengths_A": [4.965, 4.965, 13.788], "face": "(0001)", "cells_in_the_ending": 1, "outer_planes_before_relaxing": "Zn, O₃ at 0.8 Å, Ge₂ at 1.8 Å, O₃ at 2.9 Å", "on_the_relaxed_bare_face": "each element's outermost atom lies at a depth of 0.0 Å for Zn, 0.2 Å for O and 1.1 Å for Ge", "note": "The lattice lengths are the unstrained crystal's, and the bare levels the strained film's.", "hse06_gap_eV": 4.46, "r2scan_rvv10_gap_without_spin_orbit_coupling_eV": 3.2, "spin_orbit_coupling_included": true, "bare_ionisation_energy_eV": 8.05, "bare_electron_affinity_eV": 3.58}, "fit": "1 cell of ZnGeO₃(0001) on 4 of BN(111)B, with [2-1-10] along [10-1], in 22.6 Å² and 112 atoms; the film is strained by +2.8% and +2.8% in the plane and −1.9% along its normal", "values": {"valence_offset_eV": -2.9, "conduction_offset_eV": -4.23, "work_of_separation_J_per_m2": 2.12, "shortest_distance_across_A": 1.43, "interface_dipole_eV": -1.58, "alignment": "staggered (type II), with the lower conduction edge in ZnGeO₃ and the higher valence edge in BN"}, "standard_errors": {"valence_offset_eV": 0.12, "conduction_offset_eV": 0.12, "interface_dipole_eV": 0.12}, "definitions": {"valence_offset_eV": "The film's valence edge less the substrate's.", "conduction_offset_eV": "The film's conduction edge less the substrate's.", "work_of_separation_J_per_m2": "The energy to part the interface into two relaxed slabs, with the film still strained.", "shortest_distance_across_A": "The shortest distance between an atom of the substrate and one of the film.", "interface_dipole_eV": "How far joining raises the film's levels against the substrate's, from where a common vacuum level puts them.", "standard_errors": "Rough allowances for tied endings, a field in a slab, charge in r²SCAN's bands or a semimetal's gap on the k-mesh. They aren't statistical, and leave out the method's own error."}, "search": ["the learned potential PET-MAD, with D3's dispersion, relaxed 32 placings of 2 pairs of endings, and has a work of separation of 2.30 J/m² for this one", "BN(111)B is made neutral by a partly filled outer plane, and ends, before relaxing and in 4 cells of its face, in B, N₄ at 1.6 Å, B₄ at 2.1 Å", "ZnGeO₃ ends, before relaxing and in one cell of its face, in Zn, O₃ at 0.8 Å, Ge₂ at 1.8 Å, O₃ at 2.9 Å"], "other_endings": [], "bonding": "shortest distance across 1.43 Å (O–B, the film's atom first); contacts within 1.17 times their covalent radii and 0.7 Å of both atoms' shortest: O–B 4.4 per nm² at 1.43 Å, Zn–N 4.4 per nm² at 2.01 Å", "structure": {"cell_A": [[5.106, 0.0, 0.0], [-2.553, 4.422, 0.0], [0.0, 0.0, 50.4]], "symbols": "B B B N N N N B B B B N N N N B B B B N N N N B B B B N N N N B B B B N N N N B B B B N N N N B B B B N N N N B B B B N N N N B B B B N N N N B Zn O O O Ge Ge O O O Zn Zn O O O Ge Ge O O O Zn Zn O O O Ge Ge O O O Zn Zn O O O Ge Ge O O O Zn", "substrate_atoms": 72, "positions_from_the_learned_potential_A": [[-1.22, 2.18, 7.5], [0.0, 0.06, 7.5], [1.22, 2.18, 7.5], [1.23, 0.76, 7.68], [-0.0, 2.9, 7.68], [3.88, 0.76, 7.69], [2.55, 2.95, 7.64], [0.0, 2.96, 9.25], [1.29, 0.73, 9.25], [2.55, 2.95, 9.35], [3.82, 0.73, 9.25], [2.55, 1.47, 9.79], [1.28, 3.69, 9.79], [-0.0, 1.47, 9.81], [-1.28, 3.69, 9.79], [1.28, 3.68, 11.36], [2.55, 1.47, 11.36], [-1.28, 3.68, 11.36], [0.0, 1.47, 11.36], [-1.28, 2.21, 11.88], [0.0, 0.0, 11.88], [1.28, 2.21, 11.88], [2.55, -0.0, 11.88], [0.0, 0.0, 13.44], [-1.28, 2.21, 13.44], [2.55, -0.0, 13.44], [1.28, 2.21, 13.44], [-0.0, 2.95, 13.96], [1.28, 0.74, 13.96], [2.55, 2.95, 13.96], [3.83, 0.74, 13.96], [1.28, 0.74, 15.53], [0.0, 2.95, 15.53], [3.83, 0.74, 15.53], [2.55, 2.95, 15.53], [1.28, 3.68, 16.05], [2.55, 1.47, 16.05], [-1.28, 3.68, 16.05], [0.0, 1.47, 16.05], [2.55, 1.47, 17.61], [1.28, 3.68, 17.61], [-0.0, 1.47, 17.61], [-1.28, 3.68, 17.61], [0.0, 0.0, 18.13], [-1.28, 2.21, 18.13], [2.55, -0.0, 18.13], [1.28, 2.21, 18.13], [-1.28, 2.21, 19.7], [-2.55, 4.42, 19.7], [1.28, 2.21, 19.7], [-0.0, 4.42, 19.7], [1.28, 0.74, 20.22], [0.0, 2.95, 20.22], [3.83, 0.74, 20.22], [2.55, 2.95, 20.22], [0.01, 2.96, 21.79], [1.28, 0.73, 21.77], [2.54, 2.96, 21.79], [3.83, 0.72, 21.78], [2.56, 1.47, 22.27], [1.27, 3.69, 22.36], [-0.0, 1.47, 22.26], [-1.28, 3.68, 22.29], [1.27, 3.7, 24.12], [2.58, 1.49, 23.8], [-1.28, 3.65, 23.88], [-0.03, 1.49, 23.78], [3.84, 2.18, 24.34], [0.07, 0.05, 24.42], [1.27, 2.14, 24.37], [2.46, 0.06, 24.44], [1.25, 0.87, 25.32], [4.14, 1.56, 42.9], [2.24, 1.54, 42.69], [-0.05, 3.21, 42.69], [2.55, 4.36, 42.69], [1.58, 3.04, 41.76], [1.58, 0.09, 41.6], [0.9, 1.62, 40.62], [0.69, 4.34, 40.62], [3.16, 3.16, 40.62], [4.14, 1.56, 39.85], [1.58, 3.04, 38.89], [-0.31, 2.97, 38.17], [-0.09, 0.28, 38.17], [2.58, 1.44, 38.17], [1.58, 0.09, 37.28], [4.13, 1.56, 36.97], [-1.64, 3.1, 36.09], [0.69, 1.37, 36.09], [3.13, 0.21, 36.09], [1.58, 3.04, 35.37], [1.58, 0.09, 34.37], [4.8, 0.02, 33.66], [2.46, 1.76, 33.66], [0.03, 2.91, 33.66], [4.13, 1.56, 32.77], [1.58, 3.04, 32.46], [3.46, 0.16, 31.58], [3.25, 2.84, 31.58], [0.58, 1.69, 31.58], [1.58, 0.09, 30.97], [-0.9, 1.56, 29.89], [2.3, 1.48, 29.06], [0.1, 3.15, 29.16], [-2.35, 4.41, 29.21], [1.8, 3.13, 28.31], [-0.77, 4.39, 28.0], [1.09, 1.15, 26.69], [0.87, 4.25, 27.14], [3.32, 3.04, 27.24], [4.0, 1.53, 26.25]], "relaxed_positions_A": [[-1.22, 2.18, 7.5], [0.0, 0.06, 7.5], [1.22, 2.18, 7.5], [1.23, 0.76, 7.68], [0.0, 2.9, 7.68], [3.88, 0.76, 7.69], [2.55, 2.95, 7.64], [0.0, 2.96, 9.25], [1.29, 0.73, 9.25], [2.55, 2.95, 9.35], [3.82, 0.73, 9.25], [2.55, 1.47, 9.79], [1.28, 3.69, 9.79], [-0.0, 1.47, 9.81], [-1.28, 3.69, 9.79], [1.28, 3.68, 11.36], [2.55, 1.47, 11.36], [-1.28, 3.68, 11.36], [0.0, 1.47, 11.36], [-1.28, 2.21, 11.88], [0.0, 0.0, 11.88], [1.28, 2.21, 11.88], [2.55, 0.0, 11.88], [0.0, 0.0, 13.44], [-1.28, 2.21, 13.44], [2.55, 0.0, 13.44], [1.28, 2.21, 13.44], [0.0, 2.95, 13.96], [1.28, 0.74, 13.96], [2.55, 2.95, 13.96], [3.83, 0.74, 13.96], [1.28, 0.74, 15.53], [0.0, 2.95, 15.53], [3.83, 0.74, 15.53], [2.55, 2.95, 15.53], [1.28, 3.68, 16.05], [2.55, 1.47, 16.05], [-1.28, 3.68, 16.05], [0.0, 1.47, 16.05], [2.55, 1.47, 17.61], [1.28, 3.68, 17.61], [0.0, 1.47, 17.61], [-1.28, 3.68, 17.61], [0.0, 0.0, 18.13], [-1.28, 2.21, 18.13], [2.55, 0.0, 18.13], [1.28, 2.21, 18.13], [-1.28, 2.21, 19.7], [-2.55, 4.42, 19.7], [1.28, 2.21, 19.7], [0.0, 4.42, 19.7], [1.28, 0.74, 20.22], [0.0, 2.95, 20.22], [3.83, 0.74, 20.22], [2.55, 2.95, 20.22], [0.0, 2.95, 21.79], [1.28, 0.73, 21.77], [2.55, 2.95, 21.8], [3.83, 0.73, 21.78], [2.55, 1.47, 22.27], [1.27, 3.69, 22.37], [0.0, 1.47, 22.26], [-1.28, 3.68, 22.3], [1.27, 3.69, 24.1], [2.58, 1.49, 23.8], [-1.28, 3.65, 23.87], [-0.02, 1.49, 23.78], [3.84, 2.18, 24.34], [0.07, 0.05, 24.44], [1.28, 2.14, 24.39], [2.47, 0.06, 24.45], [1.27, 0.86, 25.31], [4.17, 1.48, 42.89], [2.28, 1.46, 42.67], [-0.01, 3.13, 42.67], [2.58, 4.28, 42.67], [1.62, 2.96, 41.75], [1.62, 0.01, 41.58], [0.93, 1.54, 40.61], [0.73, 4.26, 40.61], [3.19, 3.07, 40.61], [4.17, 1.48, 39.84], [1.61, 2.96, 38.88], [-0.27, 2.89, 38.15], [-0.06, 0.2, 38.15], [2.62, 1.36, 38.15], [1.61, 0.01, 37.26], [4.17, 1.48, 36.96], [-1.61, 3.02, 36.07], [0.73, 1.29, 36.07], [3.17, 0.13, 36.07], [1.61, 2.95, 35.36], [1.61, 0.01, 34.36], [4.84, -0.06, 33.64], [2.5, 1.68, 33.64], [0.06, 2.83, 33.64], [4.17, 1.48, 32.75], [1.61, 2.95, 32.45], [3.5, 0.08, 31.57], [3.28, 2.76, 31.56], [0.62, 1.6, 31.56], [1.61, 0.01, 30.91], [-0.87, 1.46, 29.82], [2.32, 1.37, 29.08], [0.13, 3.05, 29.16], [-2.33, 4.31, 29.19], [1.82, 3.01, 28.29], [-0.75, 4.29, 27.98], [1.14, 1.09, 26.71], [0.9, 4.15, 27.14], [3.35, 2.92, 27.25], [3.98, 1.41, 26.19]], "largest_force_eV_per_A": 0.064}, "notes_on_the_results": {"warnings": ["The slab of BN carries a field, by which its levels are put 0.77 eV higher at the interface than in its middle. The values are less sure for that.", "Alone, the slab of BN has states deep in its gap, as a face that isn't fully reconstructed does. Its bare levels, the dipole and the work may therefore be far from a real surface's, and so may the line-up where the crystals hardly bond.", "The slab of ZnGeO₃ carries a field, by which its levels are put 0.26 eV lower at the interface than in its middle. The values are less sure for that.", "The joined cell has next to no gap in r²SCAN, so the offsets depend on how the states there are filled.", "The joined cell has rearranged, moving an atom of B in BN by 1.5 Å, and another search could end elsewhere.", "Alone, the slab of BN has rearranged, moving an atom of B by 1.8 Å, much as in the joined cell. Its bare levels are that slab's, and the work is measured against it."]}, "run_times": ["structure search with the learned potential PET-MAD and D3 (112 atoms): 611 s on 16 vCPUs (AMD EPYC).", "r²SCAN+rVV10 potentials and edges of a bulk crystal in our DFT code, 2 runs (2 to 10 atoms): 5 s each on 16 vCPUs (AMD EPYC).", "HSE06 band edges of a bulk crystal in our DFT code, 2 runs (2 to 10 atoms): 6 to 26 s each on 16 vCPUs (AMD EPYC, Intel Xeon).", "r²SCAN+rVV10 relaxation of a slab in our DFT code, 3 runs (40 to 112 atoms): 31 to 352 s each on 16 vCPUs (Intel Xeon).", "r²SCAN+rVV10 single point of a slab in our DFT code, 3 runs (40 to 112 atoms): 44 to 108 s each on 16 vCPUs (Intel Xeon)."]}